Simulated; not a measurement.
{"formula": "Cu2MoTe4", "space_group": "I-42m", "property": "Seebeck coefficient against doping and temperature", "of": {"carriers": "electrons"}, "method": {"name": "Boltzmann equation at a constant relaxation time, on r²SCAN's bands with spin–orbit coupling and without rVV10", "program": "The DFT code and BoltzTraP2 26.3.1", "known_error": "In our tests on 18 doped crystals with gaps under 1 eV in r²SCAN, it missed 76 measured coefficients by 24 μV/K in the median, and nine in ten by under 100."}, "notes": ["BoltzTraP2 interpolated the bands from 126 k-points that symmetry leaves distinct, and misses further points near the edges by about 2 meV.", "The undoped values hang on the gap, and the coefficient above all on the assumption that electrons and holes have the same relaxation time. At 300 K they hold only for a perfect crystal, since a real one's defects can outnumber so few carriers.", "Each mass is that of one parabolic band with as many electrons and the same conductivity or Seebeck coefficient. Those are of the electrons alone, and count the undoped crystal's own among them.", "The values without an axis are for grains of all orientations side by side.", "While one sign of carrier conducts, the coefficient depends on how the relaxation time changes with energy, and not on its length. The second set of values has scattering in proportion to the density of states, which in doped crystals missed measurements by more, nearly always falling short, and sometimes had the wrong sign.", "Doping only moves the Fermi level in the static crystal's bands, which is crude at 10²¹ per cm³. Phonon drag and polarons are left out, and whether the crystal can be so doped or so heated isn't calculated.", "The remaining notes are on the crystal's structure and ground state.", "r²SCAN+rVV10 puts Cu's and Ag's filled d levels too high, so such a compound's gap is typically 0.6 to 1.1 eV too narrow, and can close."], "caution": "Some of these results are doubtful; see the notes after them.", "structure": {"cell": {"a": 5.726, "c": 11.769}, "sites": [["Cu", "4c", 0, 0.5, 0], ["Mo", "2a", 0, 0, 0], ["Te", "8i", 0.2514, 0.2514, 0.1331]], "relaxed_in": "r²SCAN+rVV10", "starting_structure": "a guess, made by putting other elements into a structure that a learned potential had relaxed, and scaling its cell"}, "values": {"net_doping_per_cm3": [1e+18, 1e+19, 1e+20, 1e+21], "seebeck_coefficient_microvolt_per_K": {"300 K": [-591, -395, -212, -81], "600 K": [78, -394, -316, -150], "900 K": [134, 61, -295, -190]}, "seebeck_coefficient_with_scattering_by_density_of_states_microvolt_per_K": {"300 K": [-470, -279, -123, -26], "600 K": [308, -123, -217, -69], "900 K": [244, 228, -78, -110]}, "seebeck_coefficient_by_axis_microvolt_per_K": {"a": {"300 K": [-610, -413, -224, -72], "600 K": [104, -382, -309, -134], "900 K": [164, 97, -272, -175]}, "c": {"300 K": [-533, -338, -164, -134], "600 K": [-62, -446, -342, -209], "900 K": [-42, -128, -374, -236]}}, "conductivity_over_relaxation_time_1e18_per_ohm_m_s": {"300 K": [0.023, 0.22, 2.1, 16], "600 K": [0.12, 0.2, 1.7, 14], "900 K": [0.95, 0.89, 1.5, 12]}, "conductivity_over_relaxation_time_by_axis_1e18_per_ohm_m_s": {"a": {"300 K": [0.026, 0.26, 2.5, 21], "600 K": [0.15, 0.24, 2.0, 17], "900 K": [1.2, 1.1, 1.8, 14]}, "c": {"300 K": [0.017, 0.16, 1.2, 7.1], "600 K": [0.058, 0.11, 0.98, 9.2], "900 K": [0.42, 0.43, 1.0, 9.4]}}, "undoped_seebeck_coefficient_microvolt_per_K": {"300 K": 293, "600 K": 174, "900 K": 141}, "undoped_seebeck_coefficient_with_scattering_by_density_of_states_microvolt_per_K": {"300 K": 575, "600 K": 335, "900 K": 244}, "undoped_seebeck_coefficient_by_axis_microvolt_per_K": {"a": {"300 K": 314, "600 K": 198, "900 K": 171}, "c": {"300 K": 216, "600 K": 40, "900 K": -33}}, "undoped_conductivity_over_relaxation_time_1e18_per_ohm_m_s": {"300 K": 0.00071, "600 K": 0.13, "900 K": 0.96}, "undoped_conductivity_over_relaxation_time_by_axis_1e18_per_ohm_m_s": {"a": {"300 K": 0.00083, "600 K": 0.17, "900 K": 1.2}, "c": {"300 K": 0.00046, "600 K": 0.06, "900 K": 0.42}}, "undoped_carriers_of_each_sign_per_cm3": {"300 K": 9400000000000000.0, "600 K": 2.2e+18, "900 K": 2e+19}, "fermi_level_above_the_conduction_band_bottom_eV": {"300 K": [-0.1, -0.04, 0.03, 0.14], "600 K": [-0.23, -0.16, -0.04, 0.11], "900 K": [-0.26, -0.24, -0.13, 0.07]}, "conductivity_mass_in_electron_masses": {"300 K": [1.2, 1.3, 1.3, 1.7], "600 K": [1.6, 1.6, 1.7, 2.0], "900 K": [2.0, 2.0, 2.1, 2.3]}, "seebeck_mass_in_electron_masses": {"300 K": [2.1, 2.2, 2.3, 2.8], "600 K": [2.7, 2.7, 2.7, 3.0], "900 K": [2.9, 2.9, 2.9, 3.0]}, "highest_power_factor_over_relaxation_time_1e10_W_per_m_K2_s": {"300 K": 11, "600 K": 32, "900 K": 44}, "doping_at_that_power_factor_per_cm3": {"300 K": 3e+20, "600 K": 1e+21, "900 K": 1e+21}, "seebeck_coefficient_at_that_power_factor_microvolt_per_K": {"300 K": -132, "600 K": -150, "900 K": -190}, "gap_of_these_bands_eV": 0.42}, "ground_state": {"method": "r²SCAN+rVV10", "program": "dft", "energy_above_hull_meV_per_atom": 53, "magnetic_order": "none"}, "notes_on_the_results": {"notes": ["The undoped crystal's own electrons and holes change the coefficient by 10 μV/K or more up to 10¹⁹ per cm³ at 600 K and up to 10²⁰ at 900 K, and the second set's often at heavier doping and lower temperature too. Those values, of which some even have their sign reversed, hang on the gap, and on giving electrons and holes the same relaxation time. r²SCAN usually makes a gap too narrow. HSE06 gives these bands a gap of 0.71 eV.", "The bands have a gap of 0.42 eV, against a gap of 0.50 eV without spin–orbit coupling.", "Within 0.3 eV of their bottom, the conduction bands have minima at the zone-boundary point k = (0, 0, 1) (one valley), at Γ (one valley, 0.03 eV higher), at a point near k = (0, 0, 0.83) (one valley, in one spin–orbit branch, 0.10 eV higher), at the zone-boundary point k = (0, 0, 1) (one valley, in one spin–orbit branch, 0.10 eV higher) and further off at other points. Here k is in the reciprocal axes of the conventional cell. Valleys with a barrier of under 15 meV between them count as one. Where the coupling parts the spins, a valley that is named for a point may lie beside it.", "The highest power factor is sought among the dopings of 10¹⁷ to 10²¹ per cm³ that give the coefficient the carriers' own sign, and leave the Fermi level within 0.5 eV of the gap. At 600 and 900 K it is still rising at one of those limits."]}, "run_times": {"this_property": ["r²SCAN single point, 2 runs (7 atoms): 9 s (75 k-points) and 15 s (200 k-points) on 4 vCPUs (AMD EPYC).", "r²SCAN single point with band energies, 2 runs (7 atoms, 147 k-points): 12 s (bands at 7 k-points) and 22 s (bands at 71 k-points) on 4 vCPUs (AMD EPYC).", "r²SCAN+SOC single point with band energies, 3 runs (7 atoms, 5×5×5 k-mesh): from 22 s (bands at 27 k-points) to 53 s (bands at 105 k-points) on 16 vCPUs (Intel Xeon), summing to 1.7 min.", "BoltzTraP2, band interpolation and Boltzmann transport (7 atoms, 16 bands, 126 irreducible k-points): 8 s on 4 vCPUs (AMD EPYC).", "BoltzTraP2, band interpolation and search for valleys (7 atoms, 16 bands, 126 irreducible k-points): 4 s on 4 vCPUs (AMD EPYC).", "Together these used 32 vCPU-minutes."]}}